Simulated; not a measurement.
{"material": "P-3m1 MgI₂(01-11) on Pnma SrCaSn(001)", "family": "junctions of semiconductors and insulators", "design": {"substrate": "SrCaSn", "film": "MgI2", "fit": 1}, "method": "One abrupt interface between two stoichiometric slabs in vacuum, at 0 K, with the film strained to the substrate. Indices are on the axes of each space group's standard setting. Each crystal was relaxed beforehand in r²SCAN+rVV10 in VASP. The learned potential PET-MAD ranked its faces and endings, and with D3 chose the arrangement, and but for magnetic metals and some other magnets set the film's thinning and inner displacements and each slab's far face, which DFT holds as they are. r²SCAN+rVV10 in our DFT code (PAW, 480 eV, dipole correction) relaxed up to 6 Å on each side of the interface, and the same atoms of each slab alone, for up to three pairs of endings. The values are those of the pair with the highest work of separation less the cost of its two cuts, which is the potential's less what the bare slabs gain in DFT. Band edges are those of the unstrained bulk crystals in HSE06, plus any spin–orbit shift from r²SCAN in VASP, lined up by the atoms' potentials in each slab's middle, and followed to the interface along any field there.", "check_against_measurements": {"summary": "The valence offsets were compared with published measurements on 103 pairs, whatever face was measured, and the conduction offsets on 40, many of them derived from measured gaps. They were 0.91 and 0.93 eV off (root mean square). Half of the valence offsets were within 0.38 eV, but 19 missed by over 1 eV, and the worst by 3.9 eV. Sorted afterwards, those with a face that is said to be made neutral by a partly filled plane, or with a warning of a field, did no better than predicting no change, and those with a gap of over 6 eV were about 1.2 eV off. The work and the dipole are unchecked. About a fifth of the library was added after this comparison: most of its magnets, ordered alloys and semimetals, every crystal of over 24 atoms, and those with Pr, Nd or a noble gas.", "properties": {"valence offset": {"bar": "missed, with a mean error in a change of 0.92 eV, against a bar of 0.35 and 1.76 for predicting no change", "least_change_taken_as_resolved": "0.95 eV"}, "conduction offset": {"bar": "missed, with a mean error in a change of 0.70 eV, against a bar of 0.35 and 1.42 for predicting no change", "least_change_taken_as_resolved": "0.95 eV"}}}, "warnings": ["Nothing tests how far the two crystals would react in time, or whether this interface could be grown. Other faces, endings or oxygen contents can give very different values."], "caution": "Some of these results are doubtful; see the notes after them.", "substrate": {"formula": "SrCaSn", "space_group": "Pnma", "lattice_lengths_A": [8.417, 5.141, 9.607], "face": "(001)", "cells_in_the_ending": 1, "outer_planes_before_relaxing": "Sr, Sn at 0.7 Å, Ca at 1.1 Å, Ca at 2.4 Å", "on_the_relaxed_bare_face": "each element's outermost atom lies at a depth of 0.0 Å for Sr, 0.7 Å for Sn and 0.9 Å for Ca", "hse06_gap_eV": 0.62, "r2scan_rvv10_gap_without_spin_orbit_coupling_eV": 0.57, "spin_orbit_coupling_included": true, "bare_ionisation_energy_eV": 2.74, "bare_electron_affinity_eV": 2.12}, "film": {"formula": "MgI2", "space_group": "P-3m1", "lattice_lengths_A": [4.155, 4.155, 6.869], "face": "(01-11)", "cells_in_the_ending": 1, "outer_planes_before_relaxing": "MgI, I at 0.6 Å", "on_the_relaxed_bare_face": "each element's outermost atom lies at a depth of 0.0 Å for I and 0.8 Å for Mg", "note": "The lattice lengths are the unstrained crystal's, and the bare levels the strained film's.", "hse06_gap_eV": 4.14, "r2scan_rvv10_gap_without_spin_orbit_coupling_eV": 4.08, "spin_orbit_coupling_included": true, "bare_ionisation_energy_eV": 6.72, "bare_electron_affinity_eV": 2.58}, "fit": "4 cells of MgI₂(01-11) on 3 of SrCaSn(001), with [2-1-10] along [100], in 129.8 Å² and 162 atoms; the film is strained by +1.3% and −0.6% in the plane and +0.0% along its normal", "values": {"valence_offset_eV": -3.52, "conduction_offset_eV": 0.0, "work_of_separation_J_per_m2": 0.58, "shortest_distance_across_A": 2.65, "interface_dipole_eV": 0.46, "alignment": "between types I and II, as the two conduction edges are nearly level"}, "standard_errors": {}, "definitions": {"valence_offset_eV": "The film's valence edge less the substrate's.", "conduction_offset_eV": "The film's conduction edge less the substrate's.", "work_of_separation_J_per_m2": "The energy to part the interface into two relaxed slabs, with the film still strained.", "shortest_distance_across_A": "The shortest distance between an atom of the substrate and one of the film.", "interface_dipole_eV": "How far joining raises the film's levels against the substrate's, from where a common vacuum level puts them."}, "search": ["the learned potential PET-MAD, with D3's dispersion, relaxed 32 placings, and has a work of separation of 0.68 J/m² for this one", "SrCaSn ends, before relaxing and in one cell of its face, in Sr, Sn at 0.7 Å, Ca at 1.1 Å, Ca at 2.4 Å", "MgI₂ ends, before relaxing and in one cell of its face, in MgI, I at 0.6 Å"], "other_endings": [], "bonding": "shortest distance across 2.65 Å (Mg–Sn, the film's atom first); contacts within 1.17 times their covalent radii and 0.7 Å of both atoms' shortest: Mg–Sn 1.5 per nm² at 2.65–2.73 Å, I–Ca 2.3 per nm² at 3.30–3.56 Å, I–Sr 4.6 per nm² at 3.34–3.85 Å", "structure": {"cell_A": [[0.0, 8.417, 0.0], [-15.423, 0.0, 0.0], [0.0, 0.0, 56.0]], "symbols": "Sr Sn Ca Ca Sn Sr Sr Sn Ca Ca Sn Sr Sr Sn Ca Ca Sn Sr Sr Sn Ca Ca Sn Sr Sr Sn Ca Ca Sn Sr Sr Sn Ca Ca Sn Sr Sr Sn Ca Ca Sn Sr Sr Sn Ca Ca Sn Sr Sr Sn Ca Ca Sn Sr Sr Sn Ca Ca Sn Sr Sr Sn Ca Ca Sn Sr Sr Sn Ca Ca Sn Sr Sr Sn Ca Ca Sn Sr Sr Sn Ca Ca Sn Sr Sr Sn Ca Ca Sn Sr I Mg I I Mg I I Mg I I Mg I I Mg I I Mg I I Mg I I Mg I I Mg I I Mg I I Mg I I Mg I I Mg I I Mg I I Mg I I Mg I I Mg I I Mg I I Mg I I Mg I I Mg I I Mg I I Mg I I Mg I", "substrate_atoms": 90, "positions_from_the_learned_potential_A": [[-6.43, 3.98, 6.85], [-9.0, 2.07, 7.58], [-9.0, 7.35, 7.68], [-6.43, 1.18, 9.14], [-6.43, 6.39, 9.41], [-9.0, 4.06, 10.23], [-9.0, 8.27, 11.48], [-6.43, 2.22, 12.21], [-6.43, 5.46, 12.58], [-9.0, 2.95, 13.94], [-9.0, 6.2, 14.32], [-6.43, 0.18, 15.01], [-6.43, 4.39, 16.31], [-9.0, 1.99, 17.01], [-9.0, 7.16, 17.39], [-6.43, 1.25, 18.75], [-6.43, 6.43, 19.12], [-9.0, 4.03, 19.82], [-9.0, 8.24, 21.12], [-6.43, 2.22, 21.82], [-6.43, 5.46, 22.19], [-9.0, 2.95, 23.55], [-9.0, 6.2, 23.92], [-6.43, 0.17, 24.68], [-6.44, 4.31, 25.88], [-9.0, 2.04, 26.68], [-9.05, 7.26, 27.0], [-6.44, 1.2, 28.5], [-6.44, 6.37, 28.42], [-8.96, 4.35, 29.46], [-1.28, 3.98, 6.85], [-3.85, 2.07, 7.58], [-3.86, 7.35, 7.68], [-1.29, 1.18, 9.14], [-1.29, 6.39, 9.41], [-3.86, 4.06, 10.23], [-3.85, 8.27, 11.48], [-1.29, 2.22, 12.21], [-1.29, 5.46, 12.58], [-3.86, 2.95, 13.94], [-3.86, 6.2, 14.32], [-1.29, 0.18, 15.01], [-1.29, 4.39, 16.31], [-3.86, 1.99, 17.01], [-3.86, 7.16, 17.39], [-1.29, 1.25, 18.75], [-1.29, 6.43, 19.12], [-3.86, 4.03, 19.82], [-3.86, 8.24, 21.12], [-1.29, 2.22, 21.82], [-1.29, 5.46, 22.19], [-3.86, 2.95, 23.55], [-3.86, 6.2, 23.92], [-1.26, 0.14, 24.72], [-1.26, 4.3, 25.85], [-3.87, 2.01, 26.67], [-3.82, 7.25, 26.94], [-1.31, 1.01, 28.65], [-1.25, 6.36, 28.31], [-3.69, 4.32, 29.19], [-11.57, 3.98, 6.85], [-14.14, 2.07, 7.58], [-14.14, 7.35, 7.68], [-11.57, 1.18, 9.14], [-11.57, 6.39, 9.41], [-14.14, 4.06, 10.23], [-14.14, 8.27, 11.48], [-11.57, 2.22, 12.21], [-11.57, 5.46, 12.58], [-14.14, 2.95, 13.94], [-14.14, 6.2, 14.32], [-11.57, 0.18, 15.01], [-11.57, 4.39, 16.31], [-14.14, 1.99, 17.01], [-14.14, 7.16, 17.39], [-11.57, 1.25, 18.75], [-11.57, 6.43, 19.12], [-14.14, 4.03, 19.82], [-14.14, 8.24, 21.12], [-11.57, 2.22, 21.82], [-11.57, 5.46, 22.19], [-14.14, 2.95, 23.55], [-14.14, 6.2, 23.92], [-11.59, 0.18, 24.68], [-11.59, 4.31, 25.94], [-14.15, 2.02, 26.68], [-14.14, 7.24, 26.97], [-11.59, 1.16, 28.59], [-11.6, 6.27, 28.53], [-14.35, 4.29, 29.34], [-14.57, 1.34, 49.15], [-12.88, 7.65, 48.35], [-3.04, 7.65, 48.26], [-13.1, 7.65, 45.54], [-3.33, 7.65, 45.38], [-1.33, 1.33, 45.09], [-3.68, 7.65, 42.48], [-1.66, 1.32, 42.19], [-15.06, 7.63, 41.89], [-2.02, 1.34, 39.29], [-15.42, 7.64, 39.0], [-13.4, 1.31, 38.7], [-0.4, 7.6, 36.0], [-13.78, 1.2, 35.97], [-4.07, 1.39, 35.41], [-13.56, 1.24, 31.47], [-11.72, 3.29, 32.61], [-3.07, 7.28, 31.8], [-6.85, 7.65, 49.15], [-5.17, 5.55, 48.35], [-10.75, 5.54, 48.26], [-5.39, 5.54, 45.54], [-11.04, 5.54, 45.38], [-9.04, 7.65, 45.09], [-11.39, 5.54, 42.48], [-9.37, 7.64, 42.19], [-7.35, 5.52, 41.89], [-9.73, 7.65, 39.29], [-7.71, 5.53, 39.0], [-5.69, 7.63, 38.7], [-8.17, 5.55, 36.11], [-6.08, 7.55, 35.86], [-11.93, 7.66, 35.19], [-6.87, 8.04, 33.04], [-4.17, 1.24, 32.68], [-9.92, 5.54, 32.45], [-14.57, 5.55, 49.15], [-12.88, 3.44, 48.35], [-3.04, 3.44, 48.26], [-13.1, 3.44, 45.54], [-3.33, 3.44, 45.38], [-1.33, 5.54, 45.09], [-3.68, 3.44, 42.48], [-1.66, 5.53, 42.19], [-15.06, 3.42, 41.89], [-2.02, 5.54, 39.29], [-15.42, 3.43, 39.0], [-13.4, 5.52, 38.7], [-0.26, 3.4, 35.95], [-13.72, 5.57, 35.88], [-4.29, 5.45, 35.18], [-13.97, 5.28, 32.51], [-12.04, 6.98, 31.13], [-1.9, 2.7, 31.46], [-6.85, 3.44, 49.15], [-5.17, 1.34, 48.35], [-10.75, 1.33, 48.26], [-5.39, 1.33, 45.54], [-11.04, 1.34, 45.38], [-9.04, 3.44, 45.09], [-11.39, 1.34, 42.48], [-9.37, 3.43, 42.19], [-7.35, 1.31, 41.89], [-9.73, 3.44, 39.29], [-7.71, 1.32, 39.0], [-5.69, 3.42, 38.7], [-8.06, 1.41, 36.1], [-6.11, 3.53, 36.0], [-11.77, 3.29, 35.37], [-5.93, 3.06, 31.34], [-5.7, 6.81, 30.94], [-9.79, 1.65, 31.3]], "relaxed_positions_A": [[-6.43, 3.98, 6.85], [-9.0, 2.07, 7.58], [-9.0, 7.35, 7.68], [-6.43, 1.18, 9.14], [-6.43, 6.39, 9.41], [-9.0, 4.06, 10.23], [-9.0, 8.27, 11.48], [-6.43, 2.22, 12.21], [-6.43, 5.46, 12.58], [-9.0, 2.95, 13.94], [-9.0, 6.2, 14.32], [-6.43, 0.18, 15.01], [-6.43, 4.39, 16.31], [-9.0, 1.99, 17.01], [-9.0, 7.16, 17.39], [-6.43, 1.25, 18.75], [-6.43, 6.43, 19.12], [-9.0, 4.03, 19.82], [-9.0, 8.24, 21.12], [-6.43, 2.22, 21.82], [-6.43, 5.46, 22.19], [-9.0, 2.95, 23.55], [-9.0, 6.2, 23.92], [-6.42, 0.16, 24.62], [-6.43, 4.32, 25.84], [-9.01, 2.04, 26.7], [-9.05, 7.25, 26.97], [-6.44, 1.21, 28.42], [-6.45, 6.36, 28.43], [-8.98, 4.35, 29.45], [-1.28, 3.98, 6.85], [-3.85, 2.07, 7.58], [-3.86, 7.35, 7.68], [-1.29, 1.18, 9.14], [-1.29, 6.39, 9.41], [-3.86, 4.06, 10.23], [-3.85, 8.27, 11.48], [-1.29, 2.22, 12.21], [-1.29, 5.46, 12.58], [-3.86, 2.95, 13.94], [-3.86, 6.2, 14.32], [-1.29, 0.18, 15.01], [-1.29, 4.39, 16.31], [-3.86, 1.99, 17.01], [-3.86, 7.16, 17.39], [-1.29, 1.25, 18.75], [-1.29, 6.43, 19.12], [-3.86, 4.03, 19.82], [-3.86, 8.24, 21.12], [-1.29, 2.22, 21.82], [-1.29, 5.46, 22.19], [-3.86, 2.95, 23.55], [-3.86, 6.2, 23.92], [-1.27, 0.14, 24.68], [-1.27, 4.32, 25.82], [-3.87, 2.01, 26.68], [-3.83, 7.26, 26.93], [-1.31, 1.02, 28.58], [-1.27, 6.36, 28.33], [-3.69, 4.31, 29.17], [-11.57, 3.98, 6.85], [-14.14, 2.07, 7.58], [-14.14, 7.35, 7.68], [-11.57, 1.18, 9.14], [-11.57, 6.39, 9.41], [-14.14, 4.06, 10.23], [-14.14, 8.27, 11.48], [-11.57, 2.22, 12.21], [-11.57, 5.46, 12.58], [-14.14, 2.95, 13.94], [-14.14, 6.2, 14.32], [-11.57, 0.18, 15.01], [-11.57, 4.39, 16.31], [-14.14, 1.99, 17.01], [-14.14, 7.16, 17.39], [-11.57, 1.25, 18.75], [-11.57, 6.43, 19.12], [-14.14, 4.03, 19.82], [-14.14, 8.24, 21.12], [-11.57, 2.22, 21.82], [-11.57, 5.46, 22.19], [-14.14, 2.95, 23.55], [-14.14, 6.2, 23.92], [-11.6, 0.18, 24.62], [-11.61, 4.32, 25.92], [-14.14, 2.02, 26.72], [-14.15, 7.24, 26.95], [-11.58, 1.17, 28.51], [-11.62, 6.28, 28.56], [-14.38, 4.31, 29.32], [-14.53, 1.33, 49.11], [-12.85, 7.64, 48.3], [-3.0, 7.64, 48.21], [-13.07, 7.64, 45.5], [-3.3, 7.64, 45.33], [-1.3, 1.32, 45.04], [-3.65, 7.64, 42.43], [-1.63, 1.31, 42.14], [-15.03, 7.62, 41.84], [-1.99, 1.33, 39.24], [-15.39, 7.63, 38.95], [-13.37, 1.3, 38.66], [-0.37, 7.59, 35.96], [-13.73, 1.2, 35.85], [-4.06, 1.39, 35.36], [-13.6, 1.2, 31.88], [-11.75, 3.32, 32.58], [-3.06, 7.26, 31.87], [-6.82, 7.64, 49.11], [-5.14, 5.54, 48.3], [-10.72, 5.53, 48.21], [-5.36, 5.53, 45.5], [-11.01, 5.53, 45.33], [-9.01, 7.64, 45.04], [-11.36, 5.53, 42.43], [-9.34, 7.63, 42.14], [-7.32, 5.51, 41.84], [-9.7, 7.64, 39.24], [-7.68, 5.52, 38.95], [-5.66, 7.62, 38.66], [-8.14, 5.52, 36.1], [-6.04, 7.55, 35.73], [-11.83, 7.63, 35.33], [-6.91, 7.95, 33.05], [-4.07, 1.29, 32.56], [-9.94, 5.51, 32.49], [-14.53, 5.54, 49.11], [-12.85, 3.43, 48.3], [-3.0, 3.43, 48.21], [-13.07, 3.43, 45.5], [-3.3, 3.43, 45.33], [-1.3, 5.53, 45.04], [-3.65, 3.43, 42.43], [-1.63, 5.52, 42.14], [-15.03, 3.41, 41.84], [-1.99, 5.53, 39.24], [-15.39, 3.42, 38.95], [-13.37, 5.51, 38.66], [-0.27, 3.38, 35.95], [-13.69, 5.53, 35.69], [-4.21, 5.44, 35.25], [-13.99, 5.32, 32.61], [-12.03, 7.06, 31.14], [-1.85, 2.73, 31.47], [-6.82, 3.43, 49.11], [-5.14, 1.33, 48.3], [-10.72, 1.32, 48.21], [-5.36, 1.32, 45.5], [-11.01, 1.32, 45.33], [-9.01, 3.43, 45.04], [-11.36, 1.33, 42.43], [-9.34, 3.42, 42.14], [-7.32, 1.3, 41.84], [-9.7, 3.43, 39.24], [-7.68, 1.31, 38.95], [-5.66, 3.41, 38.66], [-8.05, 1.4, 36.08], [-6.06, 3.49, 35.91], [-11.74, 3.28, 35.41], [-5.93, 3.06, 31.42], [-5.66, 6.8, 30.92], [-9.85, 1.65, 31.28]], "largest_force_eV_per_A": 0.061}, "notes_on_the_results": {"warnings": ["The joined cell has rearranged, moving an atom of Mg in MgI₂ by 2.5 Å, and another search could end elsewhere.", "The crystals have begun to react or mix, and the values include that. These atoms have lost at least half of their shortest bonds to their own crystal, and are bonded to the other: 1 I of MgI₂ (from Mg to Sr)."]}, "run_times": ["structure search with the learned potential PET-MAD and D3 (162 atoms): 339 s on 16 vCPUs (AMD EPYC).", "r²SCAN+rVV10 potentials and edges of a bulk crystal in our DFT code, 2 runs (3 to 12 atoms): 5 to 11 s each on 16 vCPUs (AMD EPYC).", "HSE06 band edges of a bulk crystal in our DFT code, 2 runs (3 to 12 atoms): 6 to 14 s each on 16 vCPUs (AMD EPYC).", "r²SCAN+rVV10 relaxation of a slab in our DFT code, 3 runs (72 to 162 atoms): 72 to 855 s each on 16 vCPUs (AMD EPYC).", "r²SCAN+rVV10 single point of a slab in our DFT code, 3 runs (72 to 162 atoms): 36 to 551 s each on 16 vCPUs (AMD EPYC)."]}